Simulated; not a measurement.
{"formula": "InHf2(PO4)3", "space_group": "R-3c", "property": "orbital make-up of the electronic states", "method": {"name": "r²SCAN, with Löwdin's projections of the states", "program": "our DFT code", "known_error": "In our tests on 61 crystals, our DFT code and VASP agreed within 0.05 eV on a centre and 1 point on a share nine times in ten, but another choice of orbitals often changes a share by 10 to 60% of itself, and typically moves a centre by 0.1 eV, or by 0.3 for an early metal's d and 0.7 for a metal's p."}, "notes": ["Our DFT code projects the states on free atoms' orbitals, made orthogonal by Löwdin's method, and our own script averages over energy, so counts and shares are approximate.", "A shell's centre is the mean energy of the middle 80% of its filled states, over all its element's atoms, and its marks are the means around their 10% and 90% points. Its count includes its share of the bonds, so a formally empty shell has one too.", "What a shell has below the lowest energy that is counted, as in the 2s bands of N, O and F, is left out, so its count can be short.", "Energies are from the valence-band top, and states are counted down to −12 eV, or −17 for In 5s. A shell may have gaps between its marks, so its centre is a mean and needn't be a level. Weight in a distant band can pull a mark far out, and the centre too.", "The shares of the highest filled and the lowest empty state are means over any states that are degenerate with them. Those within 0.3 eV can differ, since a flatter band nearby can outweigh that state.", "The rest of the states lies in shells that aren't named, such as most elements' outer s, or in no orbital, as between the atoms. Most metals' empty p shells aren't projected on, so their neighbours' counts and shares take in part of that weight.", "These states are calculated without spin–orbit coupling, which would split Hf 5d and In 5p.", "The remaining notes are on the crystal's structure and ground state.", "The gap in r²SCAN is typically 20 to 30% too narrow, by our tests."], "structure": {"cell": {"a": 8.69, "c": 24.248}, "sites": [["In", "6b", 0, 0, 0], ["Hf", "12c", 0, 0, 0.1508], ["P", "18e", 0.2855, 0, 0.25], ["O", "36f", 0.0262, 0.2, 0.9014], ["O", "36f", 0.0508, 0.2125, 0.2001]], "relaxed_in": "r²SCAN", "starting_structure": "a guess, made by putting other elements into another crystal's structure, and relaxing or resizing it with learned potentials"}, "values": {"filled_shells": {"In 5s": {"electrons_per_atom": 1.9, "centre_eV": -0.84, "lower_mark_eV": -4.3, "upper_mark_eV": 0.0}, "In 5p": {"electrons_per_atom": 0.4, "centre_eV": -3.6, "lower_mark_eV": -6.6, "upper_mark_eV": -1.7}, "Hf 5d": {"electrons_per_atom": 1.7, "centre_eV": -4.76, "lower_mark_eV": -8.1, "upper_mark_eV": -2.0}, "P 3p": {"electrons_per_atom": 1.0, "centre_eV": -5.86, "lower_mark_eV": -6.9, "upper_mark_eV": -3.2}, "O 2p": {"electrons_per_atom": 5.0, "centre_eV": -3.5, "lower_mark_eV": -7.1, "upper_mark_eV": -1.2}}, "shares_within_0.3_eV_of_the_valence_band_top_percent": {"In 5s": 66, "O 2p": 30, "Hf 5d": 1, "the rest": 3}, "shares_within_0.3_eV_of_the_conduction_band_bottom_percent": {"In 5p": 60, "Hf 5d": 27, "O 2p": 4, "P 3p": 3, "the rest": 6}, "shares_of_the_highest_filled_state_percent": {"In 5s": 64, "O 2p": 32, "Hf 5d": 1, "the rest": 3}, "shares_of_the_lowest_empty_state_percent": {"In 5p": 74, "Hf 5d": 11, "O 2p": 4, "P 3p": 1, "the rest": 9}}, "ground_state": {"method": "r²SCAN", "program": "our DFT code", "energy_above_hull_meV_per_atom": 0, "magnetic_order": "none"}, "run_times": {"this_property": ["Our DFT code, r²SCAN single point with density of states (36 atoms, 4×4×4 k-mesh, 8×8×8 k-mesh for the density of states): 68 s on 16 vCPUs (AMD EPYC)."]}}